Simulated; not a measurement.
{"formula": "Pt4AlSi3", "space_group": "Pm", "property": "Bader charges", "method": {"name": "r²SCAN, with Bader's analysis of the density", "program": "our DFT code", "known_error": "In our tests on over 100 crystals, our DFT code's and VASP's mean charges of an element differed by 0.01 e in the median, and by about 0.3 e at most, in perchlorates, where our DFT code's match a calculation with all the electrons."}, "notes": ["Sites are numbered by element in the order of the structure's list, and are given only where an element's atoms differ by 0.05 e or more.", "A Bader charge is not an oxidation state: in a salt it's usually smaller, and in an alloy it also counts how the atoms share the space.", "Our own script averages the atoms' charges, and gives any maximum of the density on a bond between two like atoms of a non-metal or metalloid to those atoms.", "Electrons between the atoms, as in an electride, count as an atom's unless the density has a maximum there.", "The values leave out spin–orbit coupling."], "structure": {"cell": {"a": 5.579, "b": 3.603, "c": 6.026, "beta": 90.29}, "sites": [["Pt", "1a", 0, 0, 0], ["Pt", "1a", 0.4956, 0, 0.9005], ["Pt", "1b", -0.0022, 0.5, 0.3807], ["Pt", "1b", 0.4891, 0.5, 0.5045], ["Al", "1a", 0.8147, 0, 0.61], ["Si", "1a", 0.316, 0, 0.281], ["Si", "1b", 0.1676, 0.5, 0.7726], ["Si", "1b", 0.6761, 0.5, 0.1161]], "relaxed_in": "r²SCAN", "starting_structure": "a guess, made by putting other elements into another crystal's structure, and relaxing or resizing it with learned potentials"}, "values": {"mean_charges_e": {"Pt": -1.4, "Al": 2.16, "Si": 1.15}, "charges_of_unlike_sites_e": {"Pt1": -1.27, "Pt2": -1.31, "Pt3": -1.55, "Pt4": -1.47, "Si1": 1.18, "Si2": 1.05, "Si3": 1.21}, "mean_basin_volumes_Å3": {"Pt": 21.1, "Al": 5.2, "Si": 10.5}}, "ground_state": {"method": "r²SCAN", "program": "our DFT code", "energy_above_hull_meV_per_atom": 0, "magnetic_order": "none"}, "run_times": {"this_property": ["Our DFT code, r²SCAN single point with Bader charges (8 atoms, 672 k-points): 18 s on 16 vCPUs (AMD EPYC)."]}}